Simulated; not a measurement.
{"series": "Pairs of Hf on a site of Al with a defect on a site of La in rhombohedral LaAlO3, at the charge +1", "what_changes": "the partner", "about": "These values are gathered from the members' own records, and the series may have further members that aren't given here. A pair of members is compared in the methods that have both. The methods disagree on it if two put it in opposite orders, each by more than any stated margin, and it's otherwise too close to tell if one is within that margin. Signs are counted likewise. A percentage is null where the mean size is within the margin. Agreement between methods doesn't show that they're right.", "quantities": [{"quantity": "the relaxation volume with the Fermi level tied to the conduction band's edge, in Å³", "methods_and_checks": ["Plane-wave PAW DFT, from supercells' stresses, with each method on its own lattice. Against measurements, and as a share of their mean size, HSE06 missed the volumes of 12 dopants in Si, Ge, GaAs and diamond by 20% on average, the pressure shifts of 16 levels in Si, Ge, GaAs and InP by 19%, and the traceless dipoles of 6 defects in Si and diamond by 26%, with every clear sign right. Most of those levels' shifts are largely the band's own. No other host was checked, and so no oxide or nitride."], "members": [{"member": "Ca on a site of La", "HSE06": 12.5, "DD-r²SCAN": 12.6, "HSEsol": 12.0}, {"member": "Sr on a site of La", "HSE06": 15.1, "DD-r²SCAN": 15.2, "HSEsol": 14.4}], "agreement": {"margin": 0.7, "all methods": {"on_each_member's_sign": {"agree": 2, "disagree": 0}, "on_each_pair's_order": {"agree": 1, "disagree": 0}}, "DD-r²SCAN against HSE06": {"on_each_member's_sign": {"agree": 2, "disagree": 0}, "on_each_pair's_order": {"agree": 1, "disagree": 0}, "mean_difference": 0.1, "mean_absolute_difference_as_percent_of_the_mean_size": 0.7, "mean_absolute_difference_in_changes_between_members_as_percent_of_their_mean_size": 0.0}, "HSEsol against HSE06": {"on_each_member's_sign": {"agree": 2, "disagree": 0}, "on_each_pair's_order": {"agree": 1, "disagree": 0}, "mean_difference": -0.6, "mean_absolute_difference_as_percent_of_the_mean_size": 4.3, "mean_absolute_difference_in_changes_between_members_as_percent_of_their_mean_size": 7.7}}}]}